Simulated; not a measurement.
{"material": "P2₁/c MoO₂(100) on Fm-3m Mg₂Ge(110)", "family": "metals on semiconductors and insulators", "design": {"substrate": "Mg2Ge", "film": "MoO2", "fit": 1}, "method": "One abrupt interface between two stoichiometric slabs in vacuum, at 0 K, with the film strained to the substrate. Indices are on the axes of each space group's standard setting. Each crystal was relaxed beforehand in r²SCAN+rVV10 in VASP. The learned potential PET-MAD ranked its faces and endings, and with D3 chose the arrangement, and but for magnetic metals and some other magnets set the film's thinning and inner displacements and each slab's far face, which DFT holds as they are. r²SCAN+rVV10 in our DFT code (PAW, 480 eV, dipole correction) relaxed up to 6 Å on each side of the interface, and the same atoms of each slab alone, for up to three pairs of endings. The values are those of the pair with the highest work of separation less the cost of its two cuts, which is the potential's less what the bare slabs gain in DFT. Band edges are those of the unstrained bulk crystals in HSE06, plus any spin–orbit shift from r²SCAN in VASP, lined up by the atoms' potentials in each slab's middle, and followed to the interface along any field there.", "check_against_measurements": {"summary": "The barriers were compared with published measurements on 249 pairs, whatever face was measured and with a pair's two barriers related by its measured gap, and were 0.45 eV off for electrons and 0.53 for holes (root mean square), with the largest misses on wide gaps. Their differences between two substrates under one metal beat predicting none, though for electrons only narrowly without the gaps of over 5 eV, but those between two metals on one substrate didn't: they were 0.44 eV off against 0.38, though 70% of those measured at 0.2 eV or more had the right sign. The works were compared with those of 62 pairs, mostly from liquid drops on ceramics or glass and then raised by 28% (the median by which the solid metals' calculated surface energies exceed their liquids' measured surface tensions), and were 0.76 J/m² too high on average, most of all on nitrides, SiC and diamond, and their differences were worse than predicting none (1.04 against 0.54 J/m²). The dipole is unchecked. Where two metals' barriers were calculated to differ by 0.65 eV or more, the measured difference was typically a third of that, so a ranking of metals is the calculation's, and may not hold in real contacts. The 25 electron barriers that were calculated at 0.6 eV or less, with 1.5 eV or more for holes, were 0.5 eV too low on average. About a fifth of the library was added after this comparison: most of its magnets, ordered alloys and semimetals, every crystal of over 24 atoms, and those with Pr, Nd or a noble gas. Eleven electron barriers with those metals, seven of them Cr's, were then 0.77 eV off, or 0.43 without Cr on BN, which was 2.2 eV too low. Three more were stopped unfinished.", "properties": {"electron barrier": {"bar": "missed, with an error in a change of substrate of 0.63 eV, against a bar of 0.40 and 1.31 for predicting no change", "least_change_taken_as_resolved": "0.65 eV"}, "hole barrier": {"bar": "missed, with an error in a change of substrate of 0.80 eV, against a bar of 0.40 and 1.71 for predicting no change", "least_change_taken_as_resolved": "0.8 eV"}}, "failed": {"a barrier's change between two metals on one substrate": "an error of 0.44 eV, against a bar of 0.40 and 0.38 for predicting no change", "work of separation": "an error in a change of 1.04 J/m², against a bar of 0.45 and 0.54 for predicting no change"}}, "known_limit": "Against measurements of liquid metals on crystals with a gap, this method's works of separation did worse than predicting no change. They are those of ideal, clean faces, and can be many times the measured ones, above all on diamond, SiC and nitrides. Our DFT code often warns that a k-mesh, which is shifted off Γ, lacks the crystal's symmetry. For 107 bulk crystals with that warning, the HSE06 gaps were within 0.1 eV of VASP's. Its effect on the slabs is untested.", "warnings": ["MoO₂ is taken to have no magnetic order, and so has no spin here, whether or not r²SCAN would give it a moment.", "Nothing tests how far the two crystals would react in time, or whether this interface could be grown. Other faces, endings or oxygen contents can give very different values."], "caution": "Some of these results are doubtful; see the notes after them.", "substrate": {"formula": "Mg2Ge", "space_group": "Fm-3m", "lattice_lengths_A": [6.343, 6.343, 6.343], "face": "(110)", "cells_in_the_ending": 1, "outer_planes_before_relaxing": "Mg₂Ge, Mg₂Ge at 2.2 Å", "on_the_relaxed_bare_face": "each element's outermost atom lies at a depth of 0.0 Å for Ge and 0.1 Å for Mg", "hse06_gap_eV": 0.42, "r2scan_rvv10_gap_without_spin_orbit_coupling_eV": 0.39, "spin_orbit_coupling_included": true, "bare_ionisation_energy_eV": 4.13, "bare_electron_affinity_eV": 3.71}, "film": {"formula": "MoO2", "space_group": "P2_1/c", "lattice_lengths_A": [5.534, 4.865, 5.636], "face": "(100)", "cells_in_the_ending": 1, "outer_planes_before_relaxing": "O₂, Mo₂ at 0.8 Å, O₂ at 1.3 Å, O₂ at 2.4 Å", "on_the_relaxed_bare_face": "each element's outermost atom lies at a depth of 0.0 Å for O and 0.7 Å for Mo", "note": "The lattice lengths are the unstrained crystal's, and the bare levels the strained film's.", "bare_work_function_eV": 4.35}, "fit": "4 cells of MoO₂(100) on 4 of Mg₂Ge(110), with [011] along [1-1-2], in 113.8 Å² and 264 atoms; the film is strained by +4.6% and −0.8% in the plane and −1.2% along its normal", "values": {"electron_barrier_eV": 0.39, "hole_barrier_eV": 0.03, "work_of_separation_J_per_m2": 1.4, "shortest_distance_across_A": 1.95, "interface_dipole_eV": 0.24}, "standard_errors": {"electron_barrier_eV": 0.2, "hole_barrier_eV": 0.2, "interface_dipole_eV": 0.2}, "definitions": {"electron_barrier_eV": "The substrate's conduction edge less the Fermi level.", "hole_barrier_eV": "The Fermi level less the substrate's valence edge.", "work_of_separation_J_per_m2": "The energy to part the interface into two relaxed slabs, with the film still strained.", "shortest_distance_across_A": "The shortest distance between an atom of the substrate and one of the film.", "interface_dipole_eV": "How far joining raises the film's levels against the substrate's, from where a common vacuum level puts them.", "standard_errors": "Rough allowances for tied endings, a field in a slab, charge in r²SCAN's bands or a semimetal's gap on the k-mesh. They aren't statistical, and leave out the method's own error."}, "search": ["the learned potential PET-MAD, with D3's dispersion, relaxed 32 placings, and has a work of separation of 1.42 J/m² for this one", "Mg₂Ge ends, before relaxing and in one cell of its face, in Mg₂Ge, Mg₂Ge at 2.2 Å", "MoO₂ ends, before relaxing and in one cell of its face, in O₂, Mo₂ at 0.8 Å, O₂ at 1.3 Å, O₂ at 2.4 Å"], "other_endings": [], "bonding": "shortest distance across 1.95 Å (O–Mg, the film's atom first); contacts within 1.17 times their covalent radii and 0.7 Å of both atoms' shortest: O–Mg 9.7 per nm² at 1.95–2.10 Å, O–Ge 0.9 per nm² at 2.04 Å, Mo–Ge 3.5 per nm² at 2.80–3.17 Å", "structure": {"cell_A": [[4.485, 6.342, 0.0], [-13.454, 6.342, 0.0], [0.0, 0.0, 50.4]], "symbols": "Mg Mg Ge Mg Mg Ge Mg Mg Ge Mg Mg Ge Mg Mg Ge Mg Mg Ge Mg Mg Ge Mg Mg Ge Mg Mg Ge Mg Mg Ge Mg Mg Ge Mg Mg Ge Mg Mg Ge Mg Mg Ge Mg Mg Ge Mg Mg Ge Mg Mg Ge Mg Mg Ge Mg Mg Ge Mg Mg Ge Mg Mg Ge Mg Mg Ge Mg Mg Ge Mg Mg Ge Mg Mg Ge Mg Mg Ge Mg Mg Ge Mg Mg Ge Mg Mg Ge Mg Mg Ge Mg Mg Ge Mg Mg Ge Mg Mg Ge Mg Mg Ge Mg Mg Ge Mg Mg Ge Mg Mg Ge Mg Mg Ge Mg Mg Ge Mg Mg Ge O O Mo Mo O O O O Mo Mo O O O O Mo Mo O O O O Mo Mo O O O O Mo Mo O O O O Mo Mo O O O O Mo Mo O O O O Mo Mo O O O O Mo Mo O O O O Mo Mo O O O O Mo Mo O O O O Mo Mo O O O O Mo Mo O O O O Mo Mo O O O O Mo Mo O O O O Mo Mo O O O O Mo Mo O O O O Mo Mo O O O O Mo Mo O O O O Mo Mo O O O O Mo Mo O O O O Mo Mo O O O O Mo Mo O O O O Mo Mo O O", "substrate_atoms": 120, "positions_from_the_learned_potential_A": [[-8.97, 10.97, 7.73], [-8.97, 8.06, 7.73], [-6.73, 9.51, 7.64], [-6.73, 7.95, 9.89], [-6.73, 11.07, 9.88], [-8.97, 6.34, 9.85], [-8.97, 11.1, 12.15], [-8.97, 7.93, 12.15], [-6.73, 9.51, 12.15], [-6.73, 7.93, 14.39], [-6.73, 11.1, 14.39], [-8.97, 6.34, 14.39], [-8.97, 11.1, 16.64], [-8.97, 7.93, 16.64], [-6.73, 9.51, 16.64], [-6.73, 7.93, 18.88], [-6.73, 11.1, 18.88], [-8.97, 6.34, 18.88], [-8.97, 11.1, 21.12], [-8.97, 7.93, 21.12], [-6.73, 9.51, 21.12], [-6.7, 7.97, 23.37], [-6.72, 11.12, 23.37], [-8.93, 6.36, 23.31], [-8.93, 11.15, 25.68], [-8.87, 8.05, 25.53], [-6.69, 9.58, 25.62], [-6.65, 7.21, 29.11], [-6.65, 11.23, 27.81], [-8.93, 6.59, 27.65], [-8.97, 4.63, 7.73], [-4.48, 8.06, 7.73], [-6.73, 3.17, 7.64], [-2.24, 7.95, 9.89], [-6.73, 4.73, 9.88], [-4.48, 6.34, 9.85], [-8.97, 4.76, 12.15], [-4.48, 7.93, 12.15], [-2.24, 9.51, 12.15], [-2.24, 7.93, 14.39], [-6.73, 4.76, 14.39], [-4.48, 6.34, 14.39], [-8.97, 4.76, 16.64], [-4.48, 7.93, 16.64], [-2.24, 9.51, 16.64], [-2.24, 7.93, 18.88], [-6.73, 4.76, 18.88], [-4.48, 6.34, 18.88], [-8.97, 4.76, 21.12], [-4.48, 7.93, 21.12], [-2.24, 9.51, 21.12], [-2.29, 7.89, 23.4], [-6.76, 4.73, 23.37], [-4.53, 6.31, 23.41], [-9.03, 4.82, 25.54], [-4.68, 7.85, 25.76], [-2.33, 9.34, 25.69], [-2.17, 7.3, 27.6], [-7.0, 4.65, 27.73], [-4.25, 5.39, 28.19], [0.0, 4.63, 7.73], [0.0, 1.71, 7.73], [-11.21, 9.51, 7.64], [-11.21, 7.95, 9.89], [2.24, 4.73, 9.88], [0.0, 0.0, 9.85], [-0.0, 4.76, 12.15], [-0.0, 1.59, 12.15], [2.24, 3.17, 12.15], [-11.21, 7.93, 14.39], [2.24, 4.76, 14.39], [0.0, 0.0, 14.39], [-0.0, 4.76, 16.64], [-0.0, 1.59, 16.64], [2.24, 3.17, 16.64], [-11.21, 7.93, 18.88], [2.24, 4.76, 18.88], [-0.0, 0.0, 18.88], [-0.0, 4.76, 21.12], [-0.0, 1.59, 21.12], [2.24, 3.17, 21.12], [-11.21, 7.92, 23.37], [2.29, 4.78, 23.34], [0.01, 0.02, 23.37], [0.03, 4.7, 25.4], [-0.04, 1.56, 25.72], [-11.18, 9.53, 25.5], [-11.01, 8.1, 27.79], [2.07, 4.57, 27.79], [-13.39, 6.39, 28.02], [-4.48, 4.63, 7.73], [0.0, 8.06, 7.73], [-2.24, 3.17, 7.64], [-2.24, 1.61, 9.89], [-2.24, 4.73, 9.88], [0.0, 6.34, 9.85], [-4.48, 4.76, 12.15], [-0.0, 7.93, 12.15], [-2.24, 3.17, 12.15], [-2.24, 1.59, 14.39], [-2.24, 4.76, 14.39], [-0.0, 6.34, 14.39], [-4.48, 4.76, 16.64], [-0.0, 7.93, 16.64], [-2.24, 3.17, 16.64], [-2.24, 1.59, 18.88], [-2.24, 4.76, 18.88], [-0.0, 6.34, 18.88], [-4.48, 4.76, 21.12], [-0.0, 7.93, 21.12], [-2.24, 3.17, 21.12], [-2.21, 1.59, 23.37], [-2.27, 4.75, 23.37], [-0.01, 6.36, 23.29], [-4.52, 4.63, 25.59], [0.09, 7.86, 25.58], [-2.27, 3.15, 25.62], [-2.29, 1.39, 28.24], [-1.45, 4.24, 27.94], [0.14, 6.16, 27.57], [-5.54, 3.67, 42.69], [-2.79, 4.65, 42.76], [-2.38, 8.65, 42.0], [-4.57, 5.12, 42.02], [-6.34, 5.97, 41.55], [-3.57, 7.0, 41.55], [-3.93, 4.36, 40.41], [-6.7, 3.3, 40.39], [-3.46, 8.07, 39.87], [-5.73, 5.07, 39.85], [-4.88, 6.69, 39.15], [-7.58, 5.47, 39.1], [-2.63, 4.3, 38.06], [-5.54, 4.0, 38.11], [-4.07, 2.91, 37.31], [-7.41, 4.41, 37.31], [-3.6, 6.63, 36.77], [-6.47, 6.16, 36.77], [-6.74, 3.54, 35.68], [-3.88, 4.02, 35.68], [-6.28, 7.27, 35.14], [-2.93, 5.77, 35.14], [-7.74, 5.87, 34.34], [-4.81, 6.2, 34.38], [-5.46, 3.49, 33.36], [-2.75, 4.72, 33.38], [-2.34, 8.42, 32.69], [-4.61, 5.15, 32.67], [-6.4, 5.84, 32.0], [-3.61, 6.87, 32.08], [-3.94, 4.18, 31.05], [-6.74, 3.22, 31.03], [-3.46, 8.01, 30.59], [-5.71, 4.77, 30.51], [-4.81, 6.62, 29.62], [-7.38, 5.34, 29.55], [-12.26, 6.85, 42.69], [-9.51, 7.82, 42.76], [-9.11, 11.83, 42.0], [-11.3, 8.29, 42.02], [0.39, 2.79, 41.55], [-10.29, 10.17, 41.55], [-10.66, 7.53, 40.41], [0.03, 0.13, 40.39], [3.27, 4.9, 39.87], [1.0, 1.89, 39.85], [1.85, 3.52, 39.15], [-0.85, 2.3, 39.1], [-9.35, 7.48, 38.06], [-12.26, 7.17, 38.11], [-10.79, 6.08, 37.31], [-0.68, 1.23, 37.31], [-10.33, 9.8, 36.77], [0.26, 2.99, 36.77], [-0.02, 0.37, 35.68], [-10.6, 7.19, 35.68], [0.45, 4.1, 35.14], [-9.66, 8.94, 35.14], [-0.96, 2.69, 34.38], [1.93, 3.02, 34.3], [-12.19, 6.68, 33.29], [-9.48, 7.91, 33.27], [-9.13, 11.64, 32.63], [-11.34, 8.35, 32.48], [0.36, 2.77, 31.88], [-10.38, 10.09, 31.96], [-10.76, 7.35, 30.79], [-0.09, 0.13, 30.97], [3.39, 4.89, 30.4], [0.92, 1.77, 30.3], [2.01, 3.16, 29.2], [-1.06, 2.74, 29.21], [-6.66, 8.43, 42.69], [-3.91, 9.41, 42.76], [-7.99, 7.07, 42.0], [-5.69, 9.87, 42.02], [-7.46, 10.72, 41.55], [-9.17, 5.41, 41.55], [-5.05, 9.11, 40.41], [-7.82, 8.06, 40.39], [-9.06, 6.48, 39.87], [-6.85, 9.82, 39.85], [-10.48, 5.11, 39.15], [-8.7, 10.22, 39.1], [-3.75, 9.06, 38.06], [-6.66, 8.75, 38.11], [-5.19, 7.67, 37.31], [-8.53, 9.16, 37.31], [-9.21, 5.05, 36.77], [-7.59, 10.92, 36.77], [-7.87, 8.29, 35.68], [-5.0, 8.77, 35.68], [-11.88, 5.68, 35.14], [-8.54, 4.19, 35.14], [-8.86, 10.63, 34.4], [-5.94, 10.95, 34.36], [-6.58, 8.2, 33.3], [-3.88, 9.47, 33.38], [-8.02, 6.81, 32.51], [-5.72, 9.89, 32.64], [-7.57, 10.55, 32.11], [-9.25, 5.26, 31.97], [-5.1, 8.97, 30.89], [-7.78, 7.85, 30.69], [-9.16, 6.3, 30.3], [-6.89, 9.75, 30.51], [-5.98, 11.14, 29.65], [-8.6, 10.29, 29.71], [0.07, 5.26, 42.69], [2.82, 6.23, 42.76], [-1.26, 3.9, 42.0], [1.03, 6.7, 42.02], [-0.74, 7.55, 41.55], [-2.44, 2.24, 41.55], [1.68, 5.94, 40.41], [-1.09, 4.89, 40.39], [-2.34, 3.31, 39.87], [-0.12, 6.65, 39.85], [-3.76, 1.94, 39.15], [-1.98, 7.05, 39.1], [2.98, 5.89, 38.06], [0.07, 5.58, 38.11], [1.54, 4.49, 37.31], [-1.81, 5.99, 37.31], [-2.48, 1.88, 36.77], [-0.86, 7.74, 36.77], [-1.14, 5.12, 35.68], [1.73, 5.6, 35.68], [-5.15, 2.51, 35.14], [-1.81, 1.02, 35.14], [-2.1, 7.43, 34.42], [0.8, 7.77, 34.32], [0.17, 5.1, 33.29], [2.83, 6.31, 33.37], [-1.21, 3.72, 32.62], [1.0, 6.72, 32.54], [-0.76, 7.46, 31.99], [-2.42, 2.1, 32.06], [1.59, 5.77, 30.79], [-1.21, 4.89, 30.89], [-2.38, 3.25, 30.56], [-0.15, 6.59, 30.33], [-3.55, 1.84, 29.72], [-2.02, 7.42, 29.52]], "relaxed_positions_A": [[-8.97, 10.97, 7.73], [-8.97, 8.06, 7.73], [-6.73, 9.51, 7.64], [-6.73, 7.95, 9.89], [-6.73, 11.07, 9.88], [-8.97, 6.34, 9.85], [-8.97, 11.1, 12.15], [-8.97, 7.93, 12.15], [-6.73, 9.51, 12.15], [-6.73, 7.93, 14.39], [-6.73, 11.1, 14.39], [-8.97, 6.34, 14.39], [-8.97, 11.1, 16.64], [-8.97, 7.93, 16.64], [-6.73, 9.51, 16.64], [-6.73, 7.93, 18.88], [-6.73, 11.1, 18.88], [-8.97, 6.34, 18.88], [-8.97, 11.1, 21.12], [-8.97, 7.93, 21.12], [-6.73, 9.51, 21.12], [-6.7, 7.96, 23.36], [-6.71, 11.13, 23.38], [-8.93, 6.36, 23.32], [-8.93, 11.16, 25.7], [-8.89, 8.08, 25.48], [-6.67, 9.59, 25.66], [-6.68, 7.17, 29.13], [-6.6, 11.35, 27.81], [-8.86, 6.65, 27.6], [-8.97, 4.63, 7.73], [-4.48, 8.06, 7.73], [-6.73, 3.17, 7.64], [-2.24, 7.95, 9.89], [-6.73, 4.73, 9.88], [-4.48, 6.34, 9.85], [-8.97, 4.76, 12.15], [-4.48, 7.93, 12.15], [-2.24, 9.51, 12.15], [-2.24, 7.93, 14.39], [-6.73, 4.76, 14.39], [-4.48, 6.34, 14.39], [-8.97, 4.76, 16.64], [-4.48, 7.93, 16.64], [-2.24, 9.51, 16.64], [-2.24, 7.93, 18.88], [-6.73, 4.76, 18.88], [-4.48, 6.34, 18.88], [-8.97, 4.76, 21.12], [-4.48, 7.93, 21.12], [-2.24, 9.51, 21.12], [-2.25, 7.89, 23.41], [-6.75, 4.73, 23.37], [-4.52, 6.31, 23.42], [-8.99, 4.84, 25.55], [-4.61, 7.97, 25.61], [-2.29, 9.35, 25.74], [-2.16, 7.22, 27.61], [-7.07, 4.61, 27.84], [-4.13, 5.11, 28.4], [0.0, 4.63, 7.73], [0.0, 1.71, 7.73], [-11.21, 9.51, 7.64], [-11.21, 7.95, 9.89], [2.24, 4.73, 9.88], [0.0, 0.0, 9.85], [0.0, 4.76, 12.15], [0.0, 1.59, 12.15], [2.24, 3.17, 12.15], [-11.21, 7.93, 14.39], [2.24, 4.76, 14.39], [0.0, 0.0, 14.39], [0.0, 4.76, 16.64], [0.0, 1.59, 16.64], [2.24, 3.17, 16.64], [-11.21, 7.93, 18.88], [2.24, 4.76, 18.88], [0.0, 0.0, 18.88], [0.0, 4.76, 21.12], [0.0, 1.59, 21.12], [2.24, 3.17, 21.12], [-11.21, 7.92, 23.37], [2.29, 4.78, 23.34], [0.02, 0.01, 23.38], [0.03, 4.71, 25.42], [-0.05, 1.59, 25.72], [-11.18, 9.52, 25.52], [-11.0, 8.11, 27.86], [2.14, 4.57, 27.81], [-13.36, 6.41, 27.94], [-4.48, 4.63, 7.73], [0.0, 8.06, 7.73], [-2.24, 3.17, 7.64], [-2.24, 1.61, 9.89], [-2.24, 4.73, 9.88], [0.0, 6.34, 9.85], [-4.48, 4.76, 12.15], [0.0, 7.93, 12.15], [-2.24, 3.17, 12.15], [-2.24, 1.59, 14.39], [-2.24, 4.76, 14.39], [0.0, 6.34, 14.39], [-4.48, 4.76, 16.64], [0.0, 7.93, 16.64], [-2.24, 3.17, 16.64], [-2.24, 1.59, 18.88], [-2.24, 4.76, 18.88], [0.0, 6.34, 18.88], [-4.48, 4.76, 21.12], [0.0, 7.93, 21.12], [-2.24, 3.17, 21.12], [-2.22, 1.6, 23.39], [-2.26, 4.75, 23.39], [0.0, 6.37, 23.32], [-4.48, 4.7, 25.68], [0.13, 7.88, 25.64], [-2.25, 3.18, 25.65], [-2.25, 1.33, 28.33], [-1.31, 4.15, 28.03], [0.18, 6.15, 27.63], [-5.59, 3.69, 42.7], [-2.84, 4.66, 42.77], [-2.44, 8.67, 42.0], [-4.63, 5.13, 42.03], [-6.4, 5.98, 41.56], [-3.62, 7.01, 41.55], [-3.99, 4.37, 40.41], [-6.76, 3.32, 40.4], [-3.51, 8.08, 39.87], [-5.78, 5.08, 39.86], [-4.93, 6.71, 39.16], [-7.64, 5.48, 39.11], [-2.68, 4.32, 38.07], [-5.59, 4.01, 38.11], [-4.12, 2.92, 37.32], [-7.47, 4.42, 37.32], [-3.66, 6.65, 36.78], [-6.52, 6.17, 36.78], [-6.8, 3.55, 35.69], [-3.93, 4.03, 35.69], [-6.33, 7.28, 35.14], [-2.99, 5.79, 35.14], [-7.81, 5.89, 34.38], [-4.87, 6.21, 34.41], [-5.55, 3.47, 33.38], [-2.8, 4.73, 33.39], [-2.41, 8.4, 32.68], [-4.69, 5.12, 32.71], [-6.46, 5.84, 32.08], [-3.66, 6.85, 32.12], [-4.02, 4.15, 31.16], [-6.79, 3.17, 31.02], [-3.53, 7.94, 30.61], [-5.79, 4.75, 30.59], [-4.83, 6.51, 29.71], [-7.44, 5.35, 29.67], [-12.32, 6.86, 42.7], [-9.57, 7.83, 42.77], [-9.16, 11.84, 42.0], [-11.35, 8.3, 42.03], [0.33, 2.81, 41.56], [-10.35, 10.18, 41.55], [-10.71, 7.54, 40.41], [-0.03, 0.15, 40.4], [3.21, 4.91, 39.87], [0.94, 1.91, 39.86], [1.79, 3.54, 39.16], [-0.91, 2.31, 39.11], [-9.41, 7.49, 38.07], [-12.32, 7.18, 38.11], [-10.85, 6.09, 37.32], [-0.74, 1.25, 37.32], [-10.39, 9.82, 36.78], [0.2, 3.0, 36.78], [-0.07, 0.38, 35.69], [-10.66, 7.2, 35.69], [0.4, 4.11, 35.14], [-9.72, 8.96, 35.14], [-1.02, 2.71, 34.39], [1.87, 3.04, 34.33], [-12.24, 6.68, 33.3], [-9.53, 7.92, 33.29], [-9.17, 11.66, 32.64], [-11.38, 8.38, 32.5], [0.31, 2.76, 31.92], [-10.43, 10.1, 32.0], [-10.77, 7.38, 30.84], [-0.1, 0.15, 31.0], [3.34, 4.9, 30.44], [0.87, 1.79, 30.33], [1.96, 3.16, 29.26], [-1.03, 2.66, 29.35], [-6.71, 8.44, 42.7], [-3.96, 9.42, 42.77], [-8.04, 7.08, 42.0], [-5.75, 9.89, 42.03], [-7.52, 10.74, 41.56], [-9.23, 5.42, 41.55], [-5.11, 9.13, 40.41], [-7.88, 8.07, 40.4], [-9.12, 6.5, 39.87], [-6.9, 9.84, 39.86], [-10.54, 5.12, 39.16], [-8.76, 10.24, 39.11], [-3.8, 9.08, 38.07], [-6.71, 8.77, 38.11], [-5.24, 7.68, 37.32], [-8.59, 9.18, 37.32], [-9.26, 5.06, 36.78], [-7.64, 10.93, 36.78], [-7.92, 8.31, 35.69], [-5.05, 8.79, 35.69], [-11.94, 5.7, 35.14], [-8.6, 4.2, 35.14], [-8.91, 10.66, 34.42], [-6.0, 10.95, 34.37], [-6.63, 8.21, 33.3], [-3.93, 9.47, 33.38], [-8.07, 6.82, 32.53], [-5.76, 9.9, 32.63], [-7.59, 10.58, 32.1], [-9.3, 5.27, 32.02], [-5.14, 8.95, 30.86], [-7.81, 7.88, 30.74], [-9.2, 6.34, 30.36], [-6.94, 9.78, 30.52], [-6.02, 11.2, 29.69], [-8.67, 10.27, 29.77], [0.01, 5.27, 42.7], [2.76, 6.25, 42.77], [-1.31, 3.91, 42.0], [0.98, 6.72, 42.03], [-0.79, 7.57, 41.56], [-2.5, 2.25, 41.55], [1.62, 5.95, 40.41], [-1.15, 4.9, 40.4], [-2.39, 3.32, 39.87], [-0.18, 6.67, 39.86], [-3.81, 1.95, 39.16], [-2.03, 7.07, 39.11], [2.92, 5.9, 38.07], [0.01, 5.6, 38.11], [1.48, 4.51, 37.32], [-1.86, 6.0, 37.32], [-2.54, 1.89, 36.78], [-0.92, 7.76, 36.78], [-1.19, 5.14, 35.69], [1.67, 5.62, 35.69], [-5.21, 2.53, 35.14], [-1.87, 1.03, 35.14], [-2.16, 7.45, 34.44], [0.74, 7.79, 34.36], [0.1, 5.1, 33.3], [2.78, 6.32, 33.36], [-1.28, 3.73, 32.61], [0.94, 6.74, 32.56], [-0.82, 7.46, 32.02], [-2.48, 2.12, 32.08], [1.59, 5.8, 30.87], [-1.22, 4.92, 30.91], [-2.46, 3.27, 30.56], [-0.19, 6.58, 30.37], [-3.6, 1.83, 29.77], [-2.07, 7.36, 29.56]], "largest_force_eV_per_A": 0.035}, "notes_on_the_results": {"warnings": ["The Fermi level has reached r²SCAN's own valence band, whose carriers hold it back, so the barriers are less sure. The edges are read just behind the relaxed atoms.", "The joined cell has rearranged, moving an atom of Mg in Mg₂Ge by 1.5 Å, and another search could end elsewhere."]}, "run_times": ["structure search with the learned potential PET-MAD and D3 (264 atoms): 579 s on 16 vCPUs (AMD EPYC).", "r²SCAN+rVV10 potentials and edges of a bulk crystal in our DFT code (3 atoms): 4 s on 16 vCPUs (AMD EPYC).", "HSE06 band edges of a bulk crystal in our DFT code (3 atoms): 9 s on 16 vCPUs (AMD EPYC).", "r²SCAN+rVV10 relaxation of a slab in our DFT code, 3 runs (120 to 264 atoms): 167 to 1,867 s each on 16 vCPUs (Intel Xeon).", "r²SCAN+rVV10 single point of a slab in our DFT code (264 atoms): 271 s on 60 vCPUs (AMD EPYC).", "r²SCAN+rVV10 single point of a slab in our DFT code, 2 runs (120 to 144 atoms): 176 to 214 s each on 16 vCPUs (Intel Xeon)."]}